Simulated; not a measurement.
{"material": "Cmcm Sr₂Ta₂O₇(010) on F-43m TiCoSb(110)", "family": "junctions of semiconductors and insulators", "design": {"substrate": "TiCoSb", "film": "Sr2Ta2O7", "fit": 1}, "method": "One abrupt interface between two stoichiometric slabs in vacuum, at 0 K, with the film strained to the substrate. Indices are on the axes of each space group's standard setting. Each crystal was relaxed beforehand in r²SCAN+rVV10 in VASP. The learned potential PET-MAD ranked its faces and endings, and with D3 chose the arrangement, and but for magnetic metals and some other magnets set the film's thinning and inner displacements and each slab's far face, which DFT holds as they are. r²SCAN+rVV10 in our DFT code (PAW, 480 eV, dipole correction) relaxed up to 6 Å on each side of the interface, and the same atoms of each slab alone, for up to three pairs of endings. The values are those of the pair with the highest work of separation less the cost of its two cuts, which is the potential's less what the bare slabs gain in DFT. Band edges are those of the unstrained bulk crystals in HSE06, plus any spin–orbit shift from r²SCAN in VASP, lined up by the atoms' potentials in each slab's middle, and followed to the interface along any field there.", "check_against_measurements": {"summary": "The valence offsets were compared with published measurements on 103 pairs, whatever face was measured, and the conduction offsets on 40, many of them derived from measured gaps. They were 0.91 and 0.93 eV off (root mean square). Half of the valence offsets were within 0.38 eV, but 19 missed by over 1 eV, and the worst by 3.9 eV. Sorted afterwards, those with a face that is said to be made neutral by a partly filled plane, or with a warning of a field, did no better than predicting no change, and those with a gap of over 6 eV were about 1.2 eV off. The work and the dipole are unchecked. About a fifth of the library was added after this comparison: most of its magnets, ordered alloys and semimetals, every crystal of over 24 atoms, and those with Pr, Nd or a noble gas.", "properties": {"valence offset": {"bar": "missed, with a mean error in a change of 0.92 eV, against a bar of 0.35 and 1.76 for predicting no change", "least_change_taken_as_resolved": "0.95 eV"}, "conduction offset": {"bar": "missed, with a mean error in a change of 0.70 eV, against a bar of 0.35 and 1.42 for predicting no change", "least_change_taken_as_resolved": "0.95 eV"}}}, "known_limit": "Our DFT code often warns that a k-mesh, which is shifted off Γ, lacks the crystal's symmetry. For 107 bulk crystals with that warning, the HSE06 gaps were within 0.1 eV of VASP's. Its effect on the slabs is untested.", "warnings": ["Nothing tests how far the two crystals would react in time, or whether this interface could be grown. Other faces, endings or oxygen contents can give very different values."], "caution": "Some of these results are doubtful; see the notes after them.", "substrate": {"formula": "TiCoSb", "space_group": "F-43m", "lattice_lengths_A": [5.84, 5.84, 5.84], "face": "(110)", "cells_in_the_ending": 1, "outer_planes_before_relaxing": "TiCoSb, TiCoSb at 2.1 Å", "on_the_relaxed_bare_face": "each element's outermost atom lies at a depth of 0.0 Å for Sb, 0.4 Å for Ti and 0.4 Å for Co", "hse06_gap_eV": 1.4, "r2scan_rvv10_gap_without_spin_orbit_coupling_eV": 1.21, "spin_orbit_coupling_included": true, "bare_ionisation_energy_eV": 4.84, "bare_electron_affinity_eV": 3.44}, "film": {"formula": "Sr2Ta2O7", "space_group": "Cmcm", "lattice_lengths_A": [3.955, 27.185, 5.689], "face": "(010)", "cells_in_the_ending": 1, "outer_planes_before_relaxing": "SrO₂, TaO at 1.6 Å", "on_the_relaxed_bare_face": "each element's outermost atom lies at a depth of 0.0 Å for O, 0.5 Å for Sr and 1.2 Å for Ta", "note": "The lattice lengths are the unstrained crystal's, and the bare levels the strained film's.", "hse06_gap_eV": 4.36, "r2scan_rvv10_gap_without_spin_orbit_coupling_eV": 3.43, "spin_orbit_coupling_included": true, "bare_ionisation_energy_eV": 7.51, "bare_electron_affinity_eV": 3.15}, "fit": "1 cell of Sr₂Ta₂O₇(010) on 1 of TiCoSb(110), with [100] along [1-10], in 24.1 Å² and 77 atoms; the film is strained by +4.4% and +2.6% in the plane and −2.3% along its normal", "values": {"valence_offset_eV": -3.52, "conduction_offset_eV": -0.56, "work_of_separation_J_per_m2": 1.11, "shortest_distance_across_A": 1.99, "interface_dipole_eV": -0.86, "alignment": "staggered (type II), with the lower conduction edge in Sr₂Ta₂O₇ and the higher valence edge in TiCoSb"}, "standard_errors": {}, "definitions": {"valence_offset_eV": "The film's valence edge less the substrate's.", "conduction_offset_eV": "The film's conduction edge less the substrate's.", "work_of_separation_J_per_m2": "The energy to part the interface into two relaxed slabs, with the film still strained.", "shortest_distance_across_A": "The shortest distance between an atom of the substrate and one of the film.", "interface_dipole_eV": "How far joining raises the film's levels against the substrate's, from where a common vacuum level puts them."}, "search": ["the learned potential PET-MAD, with D3's dispersion, relaxed 32 placings, and has a work of separation of 1.35 J/m² for this one", "TiCoSb ends, before relaxing and in one cell of its face, in TiCoSb, TiCoSb at 2.1 Å", "Sr₂Ta₂O₇ ends, before relaxing and in one cell of its face, in SrO₂, TaO at 1.6 Å"], "other_endings": [], "bonding": "shortest distance across 1.99 Å (O–Ti, the film's atom first); contacts within 1.17 times their covalent radii and 0.7 Å of both atoms' shortest: O–Ti 4.1 per nm² at 1.99 Å, Sr–Co 4.1 per nm² at 3.01 Å", "structure": {"cell_A": [[4.129, 0.0, 0.0], [0.0, 5.84, 0.0], [0.0, 0.0, 61.44]], "symbols": "Ti Co Sb Ti Co Sb Ti Co Sb Ti Co Sb Ti Co Sb Ti Co Sb Ti Co Sb Ti Co Sb Ti Co Sb Ti Co Sb Ti Co Sb Sr O O Ta O O O Ta Sr O O O O Sr Ta O O O Ta O O Sr Sr O O Ta O O O Ta Sr O O O O Sr Ta O O O Ta O O Sr", "substrate_atoms": 33, "positions_from_the_learned_potential_A": [[4.13, 5.75, 7.27], [2.06, 4.3, 7.3], [4.13, 2.81, 6.96], [2.07, 2.92, 9.12], [4.13, 1.41, 9.19], [2.06, 5.84, 9.23], [0.0, 5.83, 11.26], [2.06, 4.37, 11.27], [4.13, 2.91, 11.22], [2.06, 2.92, 13.3], [0.0, 1.46, 13.3], [2.06, 0.0, 13.3], [0.0, 0.0, 15.36], [2.06, 4.38, 15.36], [0.0, 2.92, 15.36], [2.06, 2.92, 17.43], [0.0, 1.46, 17.43], [2.06, 0.0, 17.43], [0.0, 0.0, 19.49], [2.06, 4.38, 19.49], [0.0, 2.92, 19.49], [2.06, 2.92, 21.56], [0.0, 1.46, 21.56], [2.06, 0.0, 21.56], [0.0, 5.82, 23.62], [2.06, 4.37, 23.59], [4.13, 2.91, 23.61], [2.07, 2.9, 25.65], [4.13, 1.42, 25.62], [2.06, 0.0, 25.69], [4.12, 5.64, 27.92], [2.06, 4.28, 27.56], [0.0, 2.78, 27.73], [0.05, 0.44, 53.95], [2.1, 1.99, 54.31], [2.08, 4.94, 54.48], [2.14, 3.51, 53.32], [4.13, 3.65, 53.0], [2.05, 2.37, 51.54], [2.04, 5.27, 51.7], [2.15, 0.81, 50.41], [0.07, 3.71, 50.42], [4.1, 0.82, 50.23], [2.03, 2.29, 48.96], [2.04, 5.2, 48.95], [4.1, 3.74, 47.68], [4.1, 0.82, 47.51], [2.03, 3.74, 47.49], [2.04, 2.26, 46.29], [2.03, 5.22, 46.29], [4.1, 0.82, 44.95], [2.03, 0.82, 44.68], [2.03, 2.19, 43.43], [2.03, 5.29, 43.43], [4.1, 3.74, 43.35], [2.03, 0.82, 41.27], [4.1, 2.37, 41.19], [4.1, 5.11, 41.19], [4.1, 3.74, 39.94], [2.03, 3.74, 39.68], [4.1, 2.3, 38.34], [4.1, 5.18, 38.34], [4.1, 0.82, 37.13], [2.03, 3.74, 37.11], [2.03, 0.82, 36.94], [4.1, 2.29, 35.67], [4.1, 5.2, 35.67], [2.02, 3.75, 34.35], [2.09, 0.85, 34.29], [0.04, 3.75, 34.23], [4.1, 2.08, 33.19], [4.09, 5.06, 32.82], [2.04, 0.83, 31.64], [0.07, 1.05, 31.43], [0.02, 2.66, 30.64], [4.11, 5.7, 29.9], [2.1, 4.13, 30.6]], "relaxed_positions_A": [[4.13, 5.75, 7.27], [2.06, 4.3, 7.3], [4.13, 2.81, 6.96], [2.07, 2.92, 9.12], [4.13, 1.41, 9.19], [2.06, 5.84, 9.23], [0.0, 5.83, 11.26], [2.06, 4.37, 11.27], [4.13, 2.91, 11.22], [2.06, 2.92, 13.3], [0.0, 1.46, 13.3], [2.06, 0.0, 13.3], [0.0, 0.0, 15.36], [2.06, 4.38, 15.36], [0.0, 2.92, 15.36], [2.06, 2.92, 17.43], [0.0, 1.46, 17.43], [2.06, 0.0, 17.43], [0.0, 0.0, 19.49], [2.06, 4.38, 19.49], [0.0, 2.92, 19.49], [2.06, 2.92, 21.56], [0.0, 1.46, 21.56], [2.06, 0.0, 21.56], [-0.0, 5.83, 23.63], [2.06, 4.38, 23.62], [4.13, 2.91, 23.62], [2.06, 2.91, 25.67], [4.13, 1.42, 25.67], [2.06, 0.01, 25.69], [4.13, 5.65, 27.89], [2.06, 4.3, 27.59], [-0.0, 2.84, 27.72], [0.07, 0.45, 53.95], [2.12, 2.0, 54.32], [2.1, 4.94, 54.48], [2.16, 3.52, 53.32], [4.15, 3.65, 53.0], [2.07, 2.37, 51.54], [2.06, 5.27, 51.71], [2.17, 0.81, 50.42], [0.09, 3.72, 50.43], [4.12, 0.83, 50.23], [2.05, 2.29, 48.96], [2.06, 5.21, 48.96], [4.12, 3.75, 47.69], [4.12, 0.83, 47.51], [2.05, 3.75, 47.49], [2.06, 2.27, 46.29], [2.05, 5.23, 46.29], [4.12, 0.83, 44.95], [2.05, 0.83, 44.69], [2.05, 2.19, 43.43], [2.06, 5.29, 43.44], [4.12, 3.74, 43.36], [2.05, 0.82, 41.27], [4.12, 2.37, 41.19], [4.12, 5.12, 41.2], [4.12, 3.75, 39.94], [2.05, 3.75, 39.68], [4.12, 2.3, 38.34], [4.12, 5.19, 38.34], [4.12, 0.83, 37.14], [2.05, 3.75, 37.12], [2.05, 0.83, 36.94], [4.12, 2.29, 35.68], [4.12, 5.21, 35.67], [2.05, 3.74, 34.35], [2.07, 0.86, 34.27], [-0.01, 3.76, 34.21], [4.11, 2.06, 33.2], [4.12, 5.06, 32.82], [2.05, 0.85, 31.64], [0.07, 1.07, 31.43], [0.03, 2.71, 30.67], [4.12, 5.76, 29.87], [2.1, 4.17, 30.59]], "largest_force_eV_per_A": 0.053}, "notes_on_the_results": {"warnings": ["Alone, the slab of TiCoSb has states deep in its gap, as a face that isn't fully reconstructed does. Its bare levels, the dipole and the work may therefore be far from a real surface's, and so may the line-up where the crystals hardly bond.", "In the slab of Sr₂Ta₂O₇, the elements' potentials have shifted from the bulk's by amounts that differ by 0.32 eV, and their mean places its edges.", "The joined cell has next to no gap in r²SCAN, so the offsets depend on how the states there are filled."]}, "run_times": ["structure search with the learned potential PET-MAD and D3 (77 atoms): 138 s on 16 vCPUs (Intel Xeon).", "r²SCAN+rVV10 potentials and edges of a bulk crystal in our DFT code, 2 runs (3 to 22 atoms): 7 to 10 s each on 16 vCPUs (AMD EPYC, Intel Xeon).", "HSE06 band edges of a bulk crystal in our DFT code (3 atoms): 9 s on 16 vCPUs (AMD EPYC).", "HSE06 band edges of a bulk crystal in our DFT code (22 atoms): 16 s on 60 vCPUs (Intel Xeon).", "r²SCAN+rVV10 relaxation of a slab in our DFT code, 3 runs (33 to 77 atoms): 59 to 519 s each on 16 vCPUs (AMD EPYC, Intel Xeon).", "r²SCAN+rVV10 single point of a slab in our DFT code, 3 runs (33 to 77 atoms): 27 to 110 s each on 16 vCPUs (AMD EPYC)."]}